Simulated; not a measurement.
{"series": "Reactions of Ir(EtCp)(chd) in the gas: exchange at Ir–EtCp", "what_changes": "the other molecule", "about": "These values are gathered from the members' own records, and the series may have further members that aren't given here. A pair of members is compared in the methods that have both. The methods disagree on it if two put it in opposite orders, each by more than any stated margin, and it's otherwise too close to tell if one is within that margin. Signs are counted likewise. A percentage is null where the mean size is within the margin. Agreement between methods doesn't show that they're right.", "quantities": [{"quantity": "the reaction's enthalpy at 298 K, in kJ/mol", "methods_and_checks": ["Single points in def2-TZVPD in PySCF, on ωB97X-D3(BJ) structures (or in a few cases ωB97X-V's) that the learned potential OrbMol-v2 proposed, with harmonic thermal terms. Each is one reaction of free molecules in the gas, which was listed by rule, and the pair may react faster in another way. Against measurements on small molecules, ωB97M-V missed three of our five marks. Its reaction enthalpies are off by 7 kJ/mol on average (8%) in 27 cases with no transition metal, which passed, and by 20 (24%) in 14 with one, which missed. Its 16 rates of abstraction are off threefold on average, which passed. Its 12 other rates are off twentyfold, and their changes between like cases by 106%, which missed. The worst are its only two of transition metals: Ti(NMe2)4 with NH3 is ten million times too slow, for no known reason, and Fe(CO)4 with H2, which changes spin, 20,000 times too fast. Its 20 activation energies are off by 7 kJ/mol (42%), which missed. In that order CCSD(T), which lacks that Ti case, is off by 6%, 16%, elevenfold, eightfold and 21%. Four more cases have no calculated rate. Nearly all the rates are of silanes and germanes, and none is of Mo, W, Ru, Rh or Ir, nor of an exchange between centres, a silylation, an addition to an oxo or a transfer of O."], "members": [{"member": "Ir(EtCp)(chd) + Al(CH3)3 → Ir(CH3)(chd) + Al(EtCp)(CH3)2 (EtCp is ethylcyclopentadienyl, C7H9) (chd is 1,3-cyclohexadiene, C6H8)", "ωB97M-V": 187.2, "PW6B95-D3(BJ)": 172.3, "PBE0-D3(BJ)": 176.6, "r²SCAN-D4": 162.7}, {"member": "Ir(EtCp)(chd) + AlCl3 → Ir(chd)Cl + Al(EtCp)Cl2 (EtCp is ethylcyclopentadienyl, C7H9) (chd is 1,3-cyclohexadiene, C6H8)", "ωB97M-V": 158.6, "PW6B95-D3(BJ)": 140.4, "PBE0-D3(BJ)": 144.6, "r²SCAN-D4": 136.4}, {"member": "Ir(EtCp)(chd) + AlH3 → IrH(chd) + AlH2(EtCp) (EtCp is ethylcyclopentadienyl, C7H9) (chd is 1,3-cyclohexadiene, C6H8)", "ωB97M-V": 164.4, "PW6B95-D3(BJ)": 150.6, "PBE0-D3(BJ)": 154.5, "r²SCAN-D4": 140.9}, {"member": "Ir(EtCp)(chd) + CH3OH → Ir(CH3O)(chd) + EtCpH (EtCp is ethylcyclopentadienyl, C7H9) (chd is 1,3-cyclohexadiene, C6H8)", "note": "Its own record has doubts.", "ωB97M-V": 182.6, "PW6B95-D3(BJ)": 175.5, "PBE0-D3(BJ)": 174.8, "r²SCAN-D4": 149.7}, {"member": "Ir(EtCp)(chd) + HCOOH → Ir(HCOO)(chd) + EtCpH (EtCp is ethylcyclopentadienyl, C7H9) (chd is 1,3-cyclohexadiene, C6H8)", "ωB97M-V": 125.4, "PW6B95-D3(BJ)": 124.6, "PBE0-D3(BJ)": 128.7, "r²SCAN-D4": 106.3}, {"member": "Ir(EtCp)(chd) + HCl → Ir(chd)Cl + EtCpH (EtCp is ethylcyclopentadienyl, C7H9) (chd is 1,3-cyclohexadiene, C6H8)", "ωB97M-V": 112.6, "PW6B95-D3(BJ)": 104.8, "PBE0-D3(BJ)": 103.8, "r²SCAN-D4": 88.4}, {"member": "Ir(EtCp)(chd) + HI → Ir(chd)I + EtCpH (EtCp is ethylcyclopentadienyl, C7H9) (chd is 1,3-cyclohexadiene, C6H8)", "ωB97M-V": 90.2, "PW6B95-D3(BJ)": 80.0, "PBE0-D3(BJ)": 77.9, "r²SCAN-D4": 67.6}, {"member": "Ir(EtCp)(chd) + N2H4 → Ir(NH2NH)(chd) + EtCpH (EtCp is ethylcyclopentadienyl, C7H9) (chd is 1,3-cyclohexadiene, C6H8)", "ωB97M-V": 163.4, "PW6B95-D3(BJ)": 159.7, "PBE0-D3(BJ)": 157.5, "r²SCAN-D4": 138.0}, {"member": "Ir(EtCp)(chd) + SiH4 → Ir(SiH3)(chd) + EtCpH (EtCp is ethylcyclopentadienyl, C7H9) (chd is 1,3-cyclohexadiene, C6H8)", "note": "Its own record has doubts. ", "ωB97M-V": 216.0, "PW6B95-D3(BJ)": 209.0, "PBE0-D3(BJ)": 202.3, "r²SCAN-D4": 193.7}], "agreement": {"margin": 4.0, "all methods": {"on_each_member's_sign": {"agree": 9, "disagree": 0}, "on_each_pair's_order": {"agree": 33, "disagree": 0, "too_close_to_tell": 3}}, "PW6B95-D3(BJ) against ωB97M-V": {"on_each_member's_sign": {"agree": 9, "disagree": 0}, "on_each_pair's_order": {"agree": 34, "disagree": 0, "too_close_to_tell": 2}, "mean_difference": -9.28, "mean_absolute_difference_as_percent_of_the_mean_size": 6.0, "mean_absolute_difference_in_changes_between_members_as_percent_of_their_mean_size": 14.2}, "PBE0-D3(BJ) against ωB97M-V": {"on_each_member's_sign": {"agree": 9, "disagree": 0}, "on_each_pair's_order": {"agree": 34, "disagree": 0, "too_close_to_tell": 2}, "mean_difference": -8.86, "mean_absolute_difference_as_percent_of_the_mean_size": 6.2, "mean_absolute_difference_in_changes_between_members_as_percent_of_their_mean_size": 12.2}, "r²SCAN-D4 against ωB97M-V": {"on_each_member's_sign": {"agree": 9, "disagree": 0}, "on_each_pair's_order": {"agree": 34, "disagree": 0, "too_close_to_tell": 2}, "mean_difference": -24.1, "mean_absolute_difference_as_percent_of_the_mean_size": 15.5, "mean_absolute_difference_in_changes_between_members_as_percent_of_their_mean_size": 8.4}}}, {"quantity": "the enthalpy of the fastest path's highest saddle over the free reactants at 298 K, in kJ/mol", "methods_and_checks": ["Single points in def2-TZVPD in PySCF, on ωB97X-D3(BJ) structures (or in a few cases ωB97X-V's) that the learned potential OrbMol-v2 proposed, with harmonic thermal terms. Each is one reaction of free molecules in the gas, which was listed by rule, and the pair may react faster in another way. Against measurements on small molecules, ωB97M-V missed three of our five marks. Its reaction enthalpies are off by 7 kJ/mol on average (8%) in 27 cases with no transition metal, which passed, and by 20 (24%) in 14 with one, which missed. Its 16 rates of abstraction are off threefold on average, which passed. Its 12 other rates are off twentyfold, and their changes between like cases by 106%, which missed. The worst are its only two of transition metals: Ti(NMe2)4 with NH3 is ten million times too slow, for no known reason, and Fe(CO)4 with H2, which changes spin, 20,000 times too fast. Its 20 activation energies are off by 7 kJ/mol (42%), which missed. In that order CCSD(T), which lacks that Ti case, is off by 6%, 16%, elevenfold, eightfold and 21%. Four more cases have no calculated rate. Nearly all the rates are of silanes and germanes, and none is of Mo, W, Ru, Rh or Ir, nor of an exchange between centres, a silylation, an addition to an oxo or a transfer of O."], "members": [{"member": "Ir(EtCp)(chd) + Al(CH3)3 → Ir(CH3)(chd) + Al(EtCp)(CH3)2 (EtCp is ethylcyclopentadienyl, C7H9) (chd is 1,3-cyclohexadiene, C6H8)", "ωB97M-V": 90.3, "PW6B95-D3(BJ)": 75.7, "PBE0-D3(BJ)": 84.4, "r²SCAN-D4": 74.8}, {"member": "Ir(EtCp)(chd) + AlCl3 → Ir(chd)Cl + Al(EtCp)Cl2 (EtCp is ethylcyclopentadienyl, C7H9) (chd is 1,3-cyclohexadiene, C6H8)", "ωB97M-V": 7.1, "PW6B95-D3(BJ)": -4.6, "PBE0-D3(BJ)": -1.9, "r²SCAN-D4": -6.9}, {"member": "Ir(EtCp)(chd) + AlH3 → IrH(chd) + AlH2(EtCp) (EtCp is ethylcyclopentadienyl, C7H9) (chd is 1,3-cyclohexadiene, C6H8)", "ωB97M-V": 39.0, "PW6B95-D3(BJ)": 28.8, "PBE0-D3(BJ)": 27.5, "r²SCAN-D4": 21.2}, {"member": "Ir(EtCp)(chd) + CH3OH → Ir(CH3O)(chd) + EtCpH (EtCp is ethylcyclopentadienyl, C7H9) (chd is 1,3-cyclohexadiene, C6H8)", "note": "Its own record has doubts.", "ωB97M-V": 147.9, "PW6B95-D3(BJ)": 149.0, "PBE0-D3(BJ)": 131.3, "r²SCAN-D4": 105.0}, {"member": "Ir(EtCp)(chd) + HCOOH → Ir(HCOO)(chd) + EtCpH (EtCp is ethylcyclopentadienyl, C7H9) (chd is 1,3-cyclohexadiene, C6H8)", "ωB97M-V": 144.8, "PW6B95-D3(BJ)": 144.2, "PBE0-D3(BJ)": 130.7, "r²SCAN-D4": 103.0}, {"member": "Ir(EtCp)(chd) + HCl → Ir(chd)Cl + EtCpH (EtCp is ethylcyclopentadienyl, C7H9) (chd is 1,3-cyclohexadiene, C6H8)", "ωB97M-V": 115.4, "PW6B95-D3(BJ)": 107.5, "PBE0-D3(BJ)": 101.8, "r²SCAN-D4": 89.3}, {"member": "Ir(EtCp)(chd) + HI → Ir(chd)I + EtCpH (EtCp is ethylcyclopentadienyl, C7H9) (chd is 1,3-cyclohexadiene, C6H8)", "ωB97M-V": 80.4, "PW6B95-D3(BJ)": 71.7, "PBE0-D3(BJ)": 65.1, "r²SCAN-D4": 60.1}, {"member": "Ir(EtCp)(chd) + N2H4 → Ir(NH2NH)(chd) + EtCpH (EtCp is ethylcyclopentadienyl, C7H9) (chd is 1,3-cyclohexadiene, C6H8)", "ωB97M-V": 162.8, "PW6B95-D3(BJ)": 159.9, "PBE0-D3(BJ)": 134.9, "r²SCAN-D4": 109.0}, {"member": "Ir(EtCp)(chd) + SiH4 → Ir(SiH3)(chd) + EtCpH (EtCp is ethylcyclopentadienyl, C7H9) (chd is 1,3-cyclohexadiene, C6H8)", "note": "Its own record has doubts.", "ωB97M-V": 103.4, "PW6B95-D3(BJ)": 108.2, "PBE0-D3(BJ)": 87.4, "r²SCAN-D4": 84.0}], "agreement": {"margin": 4.0, "all methods": {"on_each_member's_sign": {"agree": 8, "disagree": 1}, "on_each_pair's_order": {"agree": 31, "disagree": 0, "too_close_to_tell": 5}}, "PW6B95-D3(BJ) against ωB97M-V": {"on_each_member's_sign": {"agree": 8, "disagree": 1}, "on_each_pair's_order": {"agree": 33, "disagree": 0, "too_close_to_tell": 3}, "mean_difference": -5.63, "mean_absolute_difference_as_percent_of_the_mean_size": 7.0, "mean_absolute_difference_in_changes_between_members_as_percent_of_their_mean_size": 12.8}, "PBE0-D3(BJ) against ωB97M-V": {"on_each_member's_sign": {"agree": 8, "disagree": 0, "too_close_to_tell": 1}, "on_each_pair's_order": {"agree": 33, "disagree": 0, "too_close_to_tell": 3}, "mean_difference": -14.4, "mean_absolute_difference_as_percent_of_the_mean_size": 14.6, "mean_absolute_difference_in_changes_between_members_as_percent_of_their_mean_size": 11.0}, "r²SCAN-D4 against ωB97M-V": {"on_each_member's_sign": {"agree": 8, "disagree": 1}, "on_each_pair's_order": {"agree": 34, "disagree": 0, "too_close_to_tell": 2}, "mean_difference": -28.0, "mean_absolute_difference_as_percent_of_the_mean_size": 28.2, "mean_absolute_difference_in_changes_between_members_as_percent_of_their_mean_size": 26.8}}}]}